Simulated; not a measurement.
{"property": "nucleation of a metal on a surface: a small cluster, flat against heaped", "metal": "Re", "atoms": 3, "substrate": "bare TaC(100)", "series": ["Re clusters on bare TaC(100), by the number of atoms", "Clusters of 3 atoms on bare TaC(100), by the metal", "Clusters of 3 Re atoms, by the substrate"], "slab": "The slab was cut from the bulk crystal, with 4 atomic layers. The lowest 2 are held at the bulk's places. Its cell has 104 atoms. ", "method": "Plane-wave PAW DFT, with a dipole correction, a 3×3 k-mesh and 0.15 eV of Gaussian smearing, from which the energies are extrapolated to none. r²SCAN+rVV10 (cutoff 450 eV) chose the structures. RPBE (420 eV) and PBEsol (420 eV) relaxed those again wherever they give a value, with no wider search. All are on r²SCAN+rVV10's lattice. In the DFT code each final energy had a search for lower electronic states with collinear spins, which doesn't try every magnetic order. There is no spin–orbit, zero-point or thermal term, and no vibrations were calculated. The free atom is in each method's lowest state, which needn't be the real atom's.", "search": "The learned potentials PET-MAD-S v1.6.0 and PET-OMat-S v1.0.0 (with D3) and a third one relaxed 370 random, grown and altered starts, and any that split or came within 4.3 Å of its periodic image was dropped. r²SCAN+rVV10 at 450 eV on a 2×2 k-mesh shifted off Γ began to relax 17 of their low structures, and went on with 4, of which 4 had the full settings. A potential also chose some of the relaxations' steps, but every structure here ends on DFT's own forces (at most 0.06 eV/Å, or 0.08 in the other relaxed methods).", "definitions": "A cluster is heaped if an atom sits on top of others, or stands over 1.2 Å above one and clearly further from the slab, so an upright one counts. Any other is called flat, and can be tilted, puckered or even three-dimensional. Either may be a saddle. One under which a bond of the slab has parted counts apart, as reacted. Reactions, alloying and defects weren't searched for. But for their difference, the energies are of the lower of flat and heaped, and a positive binding is a gain.", "known_errors": "This method missed our own marks against measurements. In r²SCAN+rVV10, dimers' binding on metals had a median error of 47% (0.09 eV; always guessing the measured median gives 34%), too strong in 6 of 14, with the right sign in 10 of 11 changes over 0.1 eV. Lone atoms' binding, nearly all on metals, had a median error of 26% (0.53 eV; always guessing the measured median gives 15%), too strong in 21 of 26, with the right sign in 48 of 62 changes over 0.1 eV. Whether the flat cluster of six is the lower gave the observed wetting in 50 of 59 pairs, and wrongly said 'wets' in 9 and 'does not wet' in 0, while guessing that metals alone are wetted gets 50. No nitride, silica or passivated face was among these. A search of twice the effort from another seed, on 25 random pairs of this sort, ended over 0.1 eV lower for 8 of 129 structures and as much higher for 1 (by at most 1.2 eV, or 11% of that one's binding against free atoms). It found 6 forms that the first hadn't, and missed 3. With a denser mesh (and a metal one layer thicker) or a wider sheet, the binding per atom of 12 clusters of four against free atoms moved by at most 0.09 eV (2%). Heaped less flat moved by at most 0.11 eV (10% of its mean size), but for one case whose new search missed the lowest heap, by 2.0 eV.", "energies_eV": {"heaped less flat, for the whole cluster (positive if flat is lower)": {"r²SCAN+rVV10": 2.58, "RPBE": 2.34, "PBEsol": 2.82}, "binding per atom, against lone adatoms": {"r²SCAN+rVV10": 1.36, "RPBE": 1.33, "PBEsol": 1.46}, "binding of the last atom, against a lone adatom": {"r²SCAN+rVV10": 2.05, "RPBE": 2.02, "PBEsol": 2.2}, "energy per atom over the bulk metal": {"r²SCAN+rVV10": 2.28, "RPBE": 2.08, "PBEsol": 2.26}, "binding per atom, against free atoms": {"r²SCAN+rVV10": 5.68, "RPBE": 4.96, "PBEsol": 6.53}}, "agreement_on_the_sign": {"heaped less flat, for the whole cluster (positive if flat is lower)": "all 3 methods agree", "binding per atom, against lone adatoms": "all 3 methods agree"}, "structures_in_r²SCAN+rVV10": {"surface_cell_ang": [[11.35, 0.0], [0.0, 11.35]], "flat": {"shape": "a line", "raised_atoms": 0, "distances_between_neighbours_ang": [2.45, 2.45], "each_atom's_nearest_in_the_slab_ang": ["C 1.98", "C 1.89", "C 1.98"], "heights_over_the_clean_slab's_highest_atom_but_H_ang": [1.85, 1.7, 1.85], "largest_move_of_a_slab_atom_but_H_ang": 0.2, "bader_charge_e": -0.56, "atoms'_Hirshfeld_moments_muB": [0.0, 0.0, 0.0], "moment_of_the_cell_muB": 0.0, "work_function_eV": 3.82, "binding_within_the_cluster_lifted_off_and_frozen_eV": 5.19, "binding_of_that_frozen_cluster_to_the_slab_eV": 11.84, "distance_to_its_periodic_image_ang": 7.8, "atoms_from_its_middle_ang": ["Re 1.36 2.03 0.05", "Re 0.00 0.00 -0.10", "Re -1.36 -2.03 0.05"], "nearest_slab_atoms_ang": ["C 0.00 0.00 -1.99", "C 1.73 2.60 -1.81", "C -1.73 -2.60 -1.81", "Ta -2.28 -0.38 -1.82", "Ta 2.28 0.38 -1.82", "Ta -0.52 2.27 -1.82", "Ta 0.52 -2.27 -1.82"]}, "heaped": {"shape": "planar", "raised_atoms": 1, "distances_between_neighbours_ang": [2.41, 2.42, 2.47], "each_atom's_nearest_in_the_slab_ang": ["C 2.12, C 2.44", "C 2.11", "C 3.79"], "heights_over_the_clean_slab's_highest_atom_but_H_ang": [1.76, 1.77, 3.84], "largest_move_of_a_slab_atom_but_H_ang": 0.21, "bader_charge_e": -0.07, "atoms'_Hirshfeld_moments_muB": [-0.4, -0.5, 2.5], "moment_of_the_cell_muB": 1.7, "work_function_eV": 3.72, "binding_within_the_cluster_lifted_off_and_frozen_eV": 6.01, "binding_of_that_frozen_cluster_to_the_slab_eV": 8.44, "distance_to_its_periodic_image_ang": 9.4, "atoms_from_its_middle_ang": ["Re -0.68 -1.03 -0.70", "Re 0.69 1.03 -0.69", "Re -0.01 0.01 1.38"], "nearest_slab_atoms_ang": ["C 0.02 0.01 -2.41", "C -1.69 -2.53 -2.34", "C 1.73 2.57 -2.34", "Ta -2.33 -0.33 -2.57", "Ta 0.59 -2.31 -2.57", "Ta 2.37 0.38 -2.57", "Ta -0.54 2.35 -2.57"]}}, "lone_adatom": {"binding_against_the_free_atom_eV": {"r²SCAN+rVV10": 4.32, "RPBE": 3.63, "PBEsol": 5.07}, "in_r²SCAN+rVV10": {"each_atom's_nearest_in_the_slab_ang": ["C 1.87"], "heights_over_the_clean_slab's_highest_atom_but_H_ang": [1.71], "largest_move_of_a_slab_atom_but_H_ang": 0.16, "bader_charge_e": -0.28, "atoms'_Hirshfeld_moments_muB": [1.4], "moment_of_the_cell_muB": 0.8, "work_function_eV": 3.44}}, "free_atom's_unpaired_electrons": {"r²SCAN+rVV10": 5.0, "RPBE": 5.0, "PBEsol": 5.0}, "bulk_metal_cohesive_energy_eV": {"r²SCAN+rVV10": 7.96, "RPBE": 7.04, "PBEsol": 8.79}, "clean_slab_in_r²SCAN+rVV10": {"work_function_eV": 3.57}, "other_runs": "Those of the lone adatom, the clean slab and the other references are in this pair's record of two atoms, and each smaller cluster's in its own.", "run_times": ["relaxations with a learned potential, and not DFT, 4 runs (107 atoms): 1 to 16 s each on one shared H100.", "search for a cluster's structures on the learned potential PET-MAD-S v1.6.0 (107 atoms): 350 s on 8 vCPUs (Intel Xeon).", "search for a cluster's structures on the learned potential PET-OMat-S v1.0.0 (107 atoms): 432 s on 8 vCPUs (AMD EPYC).", "r²SCAN+rVV10 points of a first look at a cluster, in the DFT code, 7 runs (107 atoms): 17 to 29 s each on one H100.", "r²SCAN+rVV10 points of a first look at a cluster (first steps chosen on PET-MAD-S v1.6.0, corrected to them), in the DFT code, 6 runs (107 atoms): 28 to 42 s each on one H100.", "r²SCAN+rVV10 points of a first look at a cluster (first steps chosen on PET-OMat-S v1.0.0, corrected to them), in the DFT code, 4 runs (107 atoms): 24 to 30 s each on one H100.", "r²SCAN+rVV10 points that relax a cluster (first steps chosen on PET-MAD-S v1.6.0, corrected to them), in the DFT code, 3 runs (107 atoms): 33 to 50 s each on one H100.", "r²SCAN+rVV10 points that relax a cluster, with the search for lower states (first steps chosen on PET-MAD-S v1.6.0, corrected to them), in the DFT code, 4 runs (107 atoms): 64 to 204 s each on one H100.", "RPBE points that relax a cluster, with the search for lower states (first steps chosen on PET-MAD-S v1.6.0, corrected to them), in the DFT code, 2 runs (107 atoms): 37 to 87 s each on one H100.", "PBEsol points that relax a cluster, with the search for lower states (first steps chosen on PET-MAD-S v1.6.0, corrected to them), in the DFT code, 2 runs (107 atoms): 43 to 48 s each on one H100.", "r²SCAN+rVV10 single points of a cluster lifted off its slab, with the search for lower states, in the DFT code, 2 runs (3 atoms): 16 to 17 s each on one H100."]}